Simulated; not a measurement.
{"series": "Slip in rock-salt TaC", "what_changes": "the fault or slip", "about": "These values are gathered from the members' own records, and the series may have further members that aren't given here. A pair of members is compared in the methods that have both. The methods disagree on it if two put it in opposite orders, each by more than any stated margin, and it's otherwise too close to tell if one is within that margin. Signs are counted likewise. A percentage is null where the mean size is within the margin. Agreement between methods doesn't show that they're right.", "quantities": [{"quantity": "the highest energy on the straight path, in mJ/m²", "methods_and_checks": ["r²SCAN relaxed a member in the DFT code, with plane waves and PAW, and any other functional is a single point on that structure, scaled to its own volume but for HSE06 and TASK. The energy of slip hasn't been checked against measurements."], "members": [{"member": "slip by 1/2[1 -1 0] on (1 1 0)", "r2SCAN": 1594.0, "PBEsol": 1799.0, "RPBE": 1478.0, "LDA": 1855.0}, {"member": "slip by 1/2[1 -1 0] on (1 1 1)", "r2SCAN": 2632.0, "PBEsol": 2823.0, "RPBE": 2446.0, "LDA": 2926.0}, {"member": "slip by 1/2[1 1 0] on (0 0 1)", "r2SCAN": 2518.0, "PBEsol": 2585.0, "RPBE": 2256.0, "LDA": 2708.0}, {"member": "slip by 1/6[-1 -1 2] on (1 1 1)", "r2SCAN": 1685.0, "PBEsol": 1735.0, "RPBE": 1545.0, "LDA": 1792.0}], "agreement": {"margin": 5.0, "all methods": {"on_each_member's_sign": {"agree": 4, "disagree": 0}, "on_each_pair's_order": {"agree": 5, "disagree": 1}}, "PBEsol against r2SCAN": {"on_each_member's_sign": {"agree": 4, "disagree": 0}, "on_each_pair's_order": {"agree": 5, "disagree": 1}, "mean_difference": 128.0, "mean_absolute_difference_as_percent_of_the_mean_size": 6.1, "mean_absolute_difference_in_changes_between_members_as_percent_of_their_mean_size": 14.9}, "RPBE against r2SCAN": {"on_each_member's_sign": {"agree": 4, "disagree": 0}, "on_each_pair's_order": {"agree": 6, "disagree": 0}, "mean_difference": -176.0, "mean_absolute_difference_as_percent_of_the_mean_size": 8.4, "mean_absolute_difference_in_changes_between_members_as_percent_of_their_mean_size": 12.3}, "LDA against r2SCAN": {"on_each_member's_sign": {"agree": 4, "disagree": 0}, "on_each_pair's_order": {"agree": 5, "disagree": 1}, "mean_difference": 213.0, "mean_absolute_difference_as_percent_of_the_mean_size": 10.1, "mean_absolute_difference_in_changes_between_members_as_percent_of_their_mean_size": 16.0}}}]}